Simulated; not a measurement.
{"material": "P4/nmm BaHCl(001) on P6₃mc CdS(11-20)", "family": "junctions of semiconductors and insulators", "design": {"substrate": "CdS", "film": "BaHCl", "fit": 1}, "method": "One abrupt interface between two stoichiometric slabs in vacuum, at 0 K, with the film strained to the substrate. Indices are on the axes of each space group's standard setting. Each crystal was relaxed beforehand in r²SCAN+rVV10 in VASP. The learned potential PET-MAD ranked its faces and endings, and with D3 chose the arrangement, and but for magnetic metals and some other magnets set the film's thinning and inner displacements and each slab's far face, which DFT holds as they are. r²SCAN+rVV10 in our DFT code (PAW, 480 eV, dipole correction) relaxed up to 6 Å on each side of the interface, and the same atoms of each slab alone, for up to three pairs of endings. The values are those of the pair with the highest work of separation less the cost of its two cuts, which is the potential's less what the bare slabs gain in DFT. Band edges are those of the unstrained bulk crystals in HSE06, plus any spin–orbit shift from r²SCAN in VASP, lined up by the atoms' potentials in each slab's middle, and followed to the interface along any field there.", "check_against_measurements": {"summary": "The valence offsets were compared with published measurements on 103 pairs, whatever face was measured, and the conduction offsets on 40, many of them derived from measured gaps. They were 0.91 and 0.93 eV off (root mean square). Half of the valence offsets were within 0.38 eV, but 19 missed by over 1 eV, and the worst by 3.9 eV. Sorted afterwards, those with a face that is said to be made neutral by a partly filled plane, or with a warning of a field, did no better than predicting no change, and those with a gap of over 6 eV were about 1.2 eV off. The work and the dipole are unchecked. About a fifth of the library was added after this comparison: most of its magnets, ordered alloys and semimetals, every crystal of over 24 atoms, and those with Pr, Nd or a noble gas.", "properties": {"valence offset": {"bar": "missed, with a mean error in a change of 0.92 eV, against a bar of 0.35 and 1.76 for predicting no change", "least_change_taken_as_resolved": "0.95 eV"}, "conduction offset": {"bar": "missed, with a mean error in a change of 0.70 eV, against a bar of 0.35 and 1.42 for predicting no change", "least_change_taken_as_resolved": "0.95 eV"}}}, "warnings": ["Nothing tests how far the two crystals would react in time, or whether this interface could be grown. Other faces, endings or oxygen contents can give very different values."], "substrate": {"formula": "CdS", "space_group": "P6_3mc", "lattice_lengths_A": [4.149, 4.149, 6.761], "face": "(11-20)", "cells_in_the_ending": 1, "outer_planes_before_relaxing": "Cd₂S₂, Cd₂S₂ at 2.1 Å", "on_the_relaxed_bare_face": "each element's outermost atom lies at a depth of 0.0 Å for S and 0.6 Å for Cd", "hse06_gap_eV": 2.19, "r2scan_rvv10_gap_without_spin_orbit_coupling_eV": 1.59, "spin_orbit_coupling_included": true, "bare_ionisation_energy_eV": 6.68, "bare_electron_affinity_eV": 4.49}, "film": {"formula": "BaHCl", "space_group": "P4/nmm", "lattice_lengths_A": [4.369, 4.369, 7.188], "face": "(001)", "cells_in_the_ending": 1, "outer_planes_before_relaxing": "Cl, Ba at 1.0 Å, H₂ at 2.5 Å", "on_the_relaxed_bare_face": "each element's outermost atom lies at a depth of 0.0 Å for Cl, 1.0 Å for Ba and 2.5 Å for H", "note": "The lattice lengths are the unstrained crystal's, and the bare levels the strained film's.", "hse06_gap_eV": 4.43, "r2scan_rvv10_gap_without_spin_orbit_coupling_eV": 3.65, "spin_orbit_coupling_included": true, "bare_ionisation_energy_eV": 6.4, "bare_electron_affinity_eV": 1.97}, "fit": "5 cells of BaHCl(001) on 2 of CdS(11-20), with [2-10] along [1-101], in 97.2 Å² and 162 atoms; the film is strained by +4.0% and −2.1% in the plane and −1.1% along its normal", "values": {"valence_offset_eV": -0.12, "conduction_offset_eV": 2.12, "work_of_separation_J_per_m2": 0.26, "shortest_distance_across_A": 2.7, "interface_dipole_eV": -0.4, "alignment": "between types I and II, as the two valence edges are nearly level"}, "standard_errors": {}, "definitions": {"valence_offset_eV": "The film's valence edge less the substrate's.", "conduction_offset_eV": "The film's conduction edge less the substrate's.", "work_of_separation_J_per_m2": "The energy to part the interface into two relaxed slabs, with the film still strained.", "shortest_distance_across_A": "The shortest distance between an atom of the substrate and one of the film.", "interface_dipole_eV": "How far joining raises the film's levels against the substrate's, from where a common vacuum level puts them."}, "search": ["the learned potential PET-MAD, with D3's dispersion, relaxed 32 placings, and has a work of separation of 0.38 J/m² for this one", "CdS ends, before relaxing and in one cell of its face, in Cd₂S₂, Cd₂S₂ at 2.1 Å", "BaHCl ends, before relaxing and in one cell of its face, in Cl, Ba at 1.0 Å, H₂ at 2.5 Å"], "other_endings": [], "bonding": "shortest distance across 2.70 Å (Cl–Cd, the film's atom first); contacts within 1.17 times their covalent radii and 0.7 Å of both atoms' shortest: Cl–Cd 2.1 per nm² at 2.70–2.77 Å, Ba–S 3.1 per nm² at 3.62–3.63 Å", "structure": {"cell_A": [[6.761, 7.187, 0.0], [-6.761, 7.187, 0.0], [0.0, 0.0, 51.84]], "symbols": "Cd Cd S S Cd Cd S S Cd Cd S S Cd Cd S S Cd Cd S S Cd Cd S S Cd Cd S S Cd Cd S S Cd Cd S S Cd Cd S S Cd Cd S S Cd Cd S S Cd Cd S S Cd Cd S S Cd Cd S S Cd Cd S S Cd Cd S S Cd Cd S S Cl Ba H H Ba Cl Cl Ba H H Ba Cl Cl Ba H H Ba Cl Cl Ba H H Ba Cl Cl Ba H H Ba Cl Cl Ba H H Ba Cl Cl Ba H H Ba Cl Cl Ba H H Ba Cl Cl Ba H H Ba Cl Cl Ba H H Ba Cl Cl Ba H H Ba Cl Cl Ba H H Ba Cl Cl Ba H H Ba Cl Cl Ba H H Ba Cl Cl Ba H H Ba Cl", "substrate_atoms": 72, "positions_from_the_learned_potential_A": [[-0.33, 4.38, 7.4], [-3.71, 9.99, 7.4], [4.12, 4.92, 6.79], [0.74, 2.27, 6.78], [-0.01, 1.17, 8.9], [3.37, 6.02, 8.91], [-2.57, 8.43, 9.0], [0.81, 5.95, 9.0], [-0.02, 4.77, 11.1], [-3.4, 9.6, 11.1], [4.19, 4.81, 11.03], [0.81, 2.37, 11.02], [0.0, 1.2, 13.12], [3.38, 5.99, 13.12], [-2.54, 8.38, 13.12], [0.84, 5.99, 13.12], [0.0, 4.79, 15.2], [-3.38, 9.58, 15.2], [4.22, 4.79, 15.2], [0.84, 2.4, 15.2], [0.0, 1.2, 17.27], [3.38, 5.99, 17.27], [-2.54, 8.38, 17.27], [0.84, 5.99, 17.27], [-0.01, 4.77, 19.27], [-3.36, 9.62, 19.3], [4.17, 4.83, 19.39], [0.84, 2.39, 19.36], [-0.11, 1.17, 21.36], [3.4, 5.91, 21.57], [-2.57, 8.46, 21.43], [0.84, 5.97, 21.38], [-0.47, 4.52, 22.88], [-3.88, 9.77, 23.12], [4.19, 4.64, 23.6], [0.45, 2.33, 23.53], [-0.33, 11.57, 7.4], [3.05, 9.99, 7.4], [-2.64, 4.92, 6.79], [0.74, 9.46, 6.78], [-0.01, 8.35, 8.9], [-3.39, 6.02, 8.91], [4.19, 8.43, 9.0], [0.81, 13.13, 9.0], [-0.02, 11.95, 11.1], [3.36, 9.6, 11.1], [-2.57, 4.81, 11.03], [0.81, 9.56, 11.02], [0.0, 8.38, 13.12], [-3.38, 5.99, 13.12], [4.22, 8.38, 13.12], [0.84, 13.18, 13.12], [0.0, 11.98, 15.2], [3.38, 9.58, 15.2], [-2.54, 4.79, 15.2], [0.84, 9.58, 15.2], [0.0, 8.38, 17.27], [-3.38, 5.99, 17.27], [4.22, 8.38, 17.27], [0.84, 13.18, 17.27], [-0.05, 11.96, 19.27], [3.31, 9.58, 19.26], [-2.57, 4.78, 19.37], [0.77, 9.57, 19.4], [0.0, 8.36, 21.52], [-3.48, 6.12, 21.31], [4.11, 8.36, 21.37], [0.75, 13.17, 21.39], [-0.13, 11.62, 23.13], [3.19, 10.1, 22.87], [-2.75, 5.13, 23.53], [0.94, 9.43, 23.61], [0.97, 4.95, 45.06], [3.67, 6.38, 44.04], [1.64, 7.1, 42.57], [3.0, 4.22, 42.57], [0.97, 4.94, 41.11], [3.68, 6.38, 40.13], [0.97, 4.94, 37.93], [3.68, 6.38, 36.95], [1.65, 7.1, 35.47], [3.0, 4.22, 35.48], [0.97, 4.94, 34.0], [3.68, 6.38, 33.02], [0.97, 4.94, 30.82], [3.69, 6.4, 29.75], [1.61, 7.09, 28.42], [3.04, 4.21, 28.36], [1.0, 4.93, 26.95], [3.61, 6.56, 26.25], [-1.73, 10.7, 45.06], [0.97, 12.13, 44.04], [-1.06, 12.85, 42.57], [0.29, 9.97, 42.57], [-1.74, 10.69, 41.11], [0.97, 12.12, 40.13], [-1.73, 10.69, 37.93], [0.97, 12.13, 36.95], [-1.06, 12.84, 35.47], [0.3, 9.97, 35.48], [-1.73, 10.69, 34.0], [0.97, 12.12, 33.02], [-1.73, 10.69, 30.82], [0.96, 12.15, 29.83], [-1.02, 12.85, 28.33], [0.27, 10.02, 28.32], [-1.71, 10.75, 26.78], [0.85, 12.36, 25.71], [-0.38, 0.64, 45.06], [-4.44, 9.26, 44.04], [0.29, 2.79, 42.57], [-5.12, 7.09, 42.57], [-0.39, 0.63, 41.11], [-4.44, 9.25, 40.13], [-0.38, 0.63, 37.93], [-4.44, 9.25, 36.95], [0.29, 2.78, 35.47], [-5.11, 7.09, 35.48], [-0.38, 0.63, 34.0], [-4.44, 9.25, 33.02], [-0.38, 0.63, 30.82], [-4.4, 9.23, 29.79], [0.36, 2.76, 28.37], [-5.12, 7.08, 28.34], [-0.36, 0.7, 26.81], [-4.21, 9.15, 26.04], [-3.09, 6.38, 45.06], [-0.38, 7.82, 44.04], [-2.42, 8.53, 42.57], [-1.06, 5.66, 42.57], [-3.09, 6.38, 41.11], [-0.38, 7.81, 40.13], [-3.08, 6.38, 37.93], [-0.38, 7.81, 36.95], [-2.41, 8.53, 35.47], [-1.06, 5.66, 35.48], [-3.08, 6.38, 34.0], [-0.38, 7.81, 33.02], [-3.08, 6.38, 30.82], [-0.4, 7.82, 29.78], [-2.39, 8.52, 28.37], [-1.06, 5.62, 28.42], [-3.08, 6.3, 26.81], [-0.41, 7.63, 26.13], [2.32, 9.26, 45.06], [-1.73, 3.51, 44.04], [-3.77, 4.22, 42.57], [4.35, 8.53, 42.57], [2.32, 9.25, 41.11], [-1.73, 3.5, 40.13], [2.32, 9.25, 37.93], [-1.73, 3.5, 36.95], [-3.76, 4.22, 35.47], [4.35, 8.53, 35.48], [2.32, 9.25, 34.0], [-1.73, 3.5, 33.02], [2.32, 9.25, 30.82], [-1.74, 3.49, 29.75], [-3.85, 4.23, 28.34], [4.34, 8.55, 28.42], [2.24, 9.25, 26.86], [-1.73, 3.44, 26.27]], "relaxed_positions_A": [[-0.33, 4.38, 7.4], [-3.71, 9.99, 7.4], [4.12, 4.92, 6.79], [0.74, 2.27, 6.78], [-0.01, 1.17, 8.9], [3.37, 6.02, 8.91], [-2.57, 8.43, 9.0], [0.81, 5.95, 9.0], [-0.02, 4.77, 11.1], [-3.4, 9.6, 11.1], [4.19, 4.81, 11.03], [0.81, 2.37, 11.02], [0.0, 1.2, 13.12], [3.38, 5.99, 13.12], [-2.54, 8.38, 13.12], [0.84, 5.99, 13.12], [0.0, 4.79, 15.2], [-3.38, 9.58, 15.2], [4.22, 4.79, 15.2], [0.84, 2.4, 15.2], [0.0, 1.2, 17.27], [3.38, 5.99, 17.27], [-2.54, 8.38, 17.27], [0.84, 5.99, 17.27], [-0.01, 4.78, 19.31], [-3.35, 9.62, 19.33], [4.18, 4.84, 19.37], [0.85, 2.4, 19.32], [-0.09, 1.18, 21.34], [3.41, 5.91, 21.59], [-2.56, 8.45, 21.43], [0.85, 5.99, 21.38], [-0.44, 4.53, 22.93], [-3.82, 9.72, 23.25], [4.22, 4.63, 23.56], [0.47, 2.33, 23.48], [-0.33, 11.57, 7.4], [3.05, 9.99, 7.4], [-2.64, 4.92, 6.79], [0.74, 9.46, 6.78], [-0.01, 8.35, 8.9], [-3.39, 6.02, 8.91], [4.19, 8.43, 9.0], [0.81, 13.13, 9.0], [-0.02, 11.95, 11.1], [3.36, 9.6, 11.1], [-2.57, 4.81, 11.03], [0.81, 9.56, 11.02], [0.0, 8.38, 13.12], [-3.38, 5.99, 13.12], [4.22, 8.38, 13.12], [0.84, 13.18, 13.12], [0.0, 11.98, 15.2], [3.38, 9.58, 15.2], [-2.54, 4.79, 15.2], [0.84, 9.58, 15.2], [0.0, 8.38, 17.27], [-3.38, 5.99, 17.27], [4.22, 8.38, 17.27], [0.84, 13.18, 17.27], [-0.05, 11.96, 19.31], [3.3, 9.56, 19.3], [-2.56, 4.77, 19.34], [0.77, 9.56, 19.38], [-0.0, 8.38, 21.55], [-3.46, 6.11, 21.31], [4.14, 8.36, 21.37], [0.76, 13.16, 21.38], [-0.07, 11.68, 23.25], [3.24, 10.08, 22.95], [-2.73, 5.15, 23.5], [0.97, 9.44, 23.6], [0.98, 4.94, 45.1], [3.68, 6.38, 44.09], [1.65, 7.09, 42.61], [3.0, 4.21, 42.62], [0.98, 4.94, 41.15], [3.68, 6.37, 40.18], [0.98, 4.93, 37.97], [3.68, 6.37, 37.0], [1.65, 7.09, 35.51], [3.01, 4.21, 35.53], [0.98, 4.93, 34.04], [3.68, 6.37, 33.06], [0.98, 4.93, 30.86], [3.7, 6.38, 29.86], [1.62, 7.09, 28.47], [3.04, 4.18, 28.41], [0.99, 4.95, 27.03], [3.63, 6.53, 26.22], [-1.73, 10.69, 45.1], [0.98, 12.13, 44.09], [-1.05, 12.84, 42.61], [0.3, 9.96, 42.62], [-1.73, 10.69, 41.15], [0.98, 12.12, 40.18], [-1.72, 10.68, 37.97], [0.98, 12.12, 37.0], [-1.05, 12.84, 35.51], [0.3, 9.96, 35.53], [-1.72, 10.68, 34.04], [0.98, 12.12, 33.06], [-1.72, 10.68, 30.86], [0.97, 12.14, 29.93], [-1.0, 12.85, 28.39], [0.29, 10.02, 28.39], [-1.7, 10.74, 26.92], [0.85, 12.38, 25.69], [-0.37, 0.63, 45.1], [-4.43, 9.25, 44.09], [0.3, 2.78, 42.61], [-5.11, 7.09, 42.62], [-0.38, 0.62, 41.15], [-4.43, 9.24, 40.18], [-0.37, 0.62, 37.97], [-4.43, 9.25, 37.0], [0.3, 2.78, 35.51], [-5.1, 7.09, 35.53], [-0.37, 0.62, 34.04], [-4.43, 9.24, 33.06], [-0.37, 0.62, 30.86], [-4.4, 9.23, 29.91], [0.38, 2.76, 28.4], [-5.1, 7.08, 28.38], [-0.37, 0.69, 26.93], [-4.14, 9.11, 25.93], [-3.08, 6.38, 45.1], [-0.37, 7.81, 44.09], [-2.41, 8.53, 42.61], [-1.05, 5.65, 42.62], [-3.08, 6.37, 41.15], [-0.37, 7.81, 40.18], [-3.08, 6.37, 37.97], [-0.37, 7.81, 37.0], [-2.4, 8.53, 35.51], [-1.05, 5.65, 35.53], [-3.08, 6.37, 34.04], [-0.37, 7.81, 33.06], [-3.08, 6.37, 30.86], [-0.39, 7.81, 29.89], [-2.39, 8.54, 28.41], [-1.05, 5.61, 28.47], [-3.05, 6.3, 26.92], [-0.41, 7.62, 26.08], [2.33, 9.25, 45.1], [-1.73, 3.5, 44.09], [-3.76, 4.22, 42.61], [4.36, 8.53, 42.62], [2.33, 9.25, 41.15], [-1.72, 3.5, 40.18], [2.33, 9.25, 37.97], [-1.72, 3.5, 37.0], [-3.75, 4.22, 35.51], [4.36, 8.53, 35.53], [2.33, 9.24, 34.04], [-1.72, 3.5, 33.06], [2.33, 9.25, 30.86], [-1.73, 3.48, 29.87], [-3.84, 4.21, 28.38], [4.35, 8.55, 28.47], [2.27, 9.2, 26.97], [-1.74, 3.41, 26.19]], "largest_force_eV_per_A": 0.068}, "run_times": ["structure search with the learned potential PET-MAD and D3 (162 atoms): 206 s on 16 vCPUs (Intel Xeon).", "r²SCAN+rVV10 potentials and edges of a bulk crystal in our DFT code, 2 runs (4 to 6 atoms): 5 s each on 16 vCPUs (AMD EPYC, Intel Xeon).", "HSE06 band edges of a bulk crystal in our DFT code, 2 runs (4 to 6 atoms): 6 to 23 s each on 16 vCPUs (AMD EPYC, Intel Xeon).", "r²SCAN+rVV10 relaxation of a slab in our DFT code, 3 runs (72 to 162 atoms): 56 to 609 s each on 16 vCPUs (Intel Xeon).", "r²SCAN+rVV10 single point of a slab in our DFT code, 3 runs (72 to 162 atoms): 32 to 171 s each on 16 vCPUs (Intel Xeon)."]}